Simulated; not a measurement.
{"subject": "Segregation of Ar to the Σ19 (116)[1-10] symmetric tilt boundary of Mo (bcc)", "series": ["Guests at the Σ19 (116)[1-10] symmetric tilt boundary of Mo (bcc), in which the guest changes", "Ar at the grain boundaries of Mo (bcc), in which the boundary changes", "Ar at the Σ19 (116)[1-10] symmetric tilt boundary of bcc metals, in which the host changes"], "method": "Plane-wave PAW r²SCAN, at a cutoff of 450 eV, with no spin–orbit coupling, zero-point energy or entropy. The periodic cell has 108 sites and one guest for every 0.61 nm² of the boundary, 8.2 Å from its images. Its size is fixed, and its second boundary, whose atoms are held, is 14.1 Å away. The learned potential PET-MAD proposed forms at the boundary from 78 starts. r²SCAN relaxed 7 of those forms, mostly the likeliest to be lowest. The perfect crystal, in a cell of 128 sites, was searched likewise. The starts had the guest both on sites and in holes, and an atom that it replaces goes to the perfect crystal. A guest beside a vacancy wasn't tried, and a large one may lie lower there. Relaxations ran to 0.015 eV/Å, looser than the program's default, on 6 k-points with a Gaussian smearing of 0.25 eV. Each energy is a single point on 32 k-points, at a smearing of 0.15 eV, with a search for lower electronic states, extrapolated to no smearing. In those the program solves a few k-points and interpolates to the rest, which isn't its default, and the search's trials take a coarser mesh. The other cells' meshes are about as dense. The other methods are such single points on r²SCAN's lowest structures, scaled to their own volume of Mo: PBEsol (330 eV, lengths × 0.9932) and RPBE (330 eV, lengths × 1.008). Neighbours are an element's atoms up to 1.25 times as far as its nearest. A segregation energy is a form's energy less that of the guest's lowest form in the perfect crystal, so a negative one means that the boundary binds it. Whether the guest would dissolve or precipitate isn't tested.", "known_errors": "In our tests on 14 cases in metals, twice the area moved the lowest segregation energy by 0.04 eV on average (6% of the mean size, and at most 0.20 eV), and the change in the work of separation by 0.05 eV on average (5% of the mean size, and at most 0.39 eV). Harder searches on other potentials found a form over 0.05 eV lower, in the bulk or at the boundary, in none of 40 random cases, and on the faces in 1 of 40.", "lab_check": "This sort missed its lab check, of segregation energies in metals. Differences between guests' enthalpies in one metal were off by 0.43 eV, or 139% of their measured size. The median of three of our higher-energy boundaries stood for a polycrystal. Ours is the lowest site's energy at 0 K, while a measurement is made hot, and averages over many sites.", "clean_boundary": {"method": "r²SCAN", "crystal": "bcc", "sigma": 19, "disorientation_deg": 26.53, "energy_J_m2": 2.155, "excess_volume_A": 0.3, "work_of_separation_J_m2": 4.65, "roomiest_hole_radius_A": 2.23, "roomiest_hole_radius_in_the_bulk_A": 1.76, "repeat_in_coincidence_cells": 1, "found_by": "A search of 2,052 trials on interatomic potentials, ranked by the learned PET-MAD, varied the grains' slide, the boundary's number of atoms and its repeat, at the crystal's composition. r²SCAN relaxed the lowest candidates, and this is the lowest of those that ended soundly, or the simplest that ties with it. Another form lies within 3% of its energy."}, "in_the_perfect_crystal": [{"form": "in place of Mo", "r²SCAN": {"site_without_the_guest": {"neighbours": "14 Mo at a mean 2.91 Å", "Voronoi_volume_A3": 15.6}, "guest_to_neighbours_A": {"Mo": [2.77, 2.77, 2.77, 2.77, 2.78, 2.78, 2.78, 2.78, 3.2, 3.2, 3.2, 3.2, 3.2, 3.2]}, "guest_Voronoi_volume_A3": 16.4, "largest_move_of_the_host_A": 0.05, "guest_Bader_charge_e": -0.3}}], "at_the_boundary": [{"form": "in place of Mo, 1.0 Å from the plane (the roomiest site)", "such_places_per_nm2": 3.27, "r²SCAN": {"site_without_the_guest": {"neighbours": "11 Mo at a mean 2.99 Å", "Voronoi_volume_A3": 19.6}, "guest_off_that_site_A": 0.53, "guest_to_neighbours_A": {"Mo": [2.52, 2.91, 3.02]}, "guest_Voronoi_volume_A3": 21.3, "largest_move_of_the_host_A": 0.15, "guest_Bader_charge_e": -0.19, "segregation_energy_eV": -2.91}}, {"form": "in place of Mo, 0.9 Å from the plane", "such_places_per_nm2": 3.27, "r²SCAN": {"site_without_the_guest": {"neighbours": "11 Mo at a mean 2.92 Å", "Voronoi_volume_A3": 18.3}, "guest_off_that_site_A": 0.71, "guest_to_neighbours_A": {"Mo": [2.53, 2.73, 3.14, 3.14, 3.16]}, "guest_Voronoi_volume_A3": 21.2, "largest_move_of_the_host_A": 0.22, "guest_Bader_charge_e": -0.2, "segregation_energy_eV": -2.85}}, {"form": "in place of Mo, 1.9 Å from the plane", "such_places_per_nm2": 3.27, "r²SCAN": {"site_without_the_guest": {"neighbours": "13 Mo at a mean 2.90 Å", "Voronoi_volume_A3": 16.3}, "guest_off_that_site_A": 0.77, "guest_to_neighbours_A": {"Mo": [2.52, 2.59]}, "guest_Voronoi_volume_A3": 21.5, "largest_move_of_the_host_A": 0.94, "guest_Bader_charge_e": -0.2, "segregation_energy_eV": -2.36}}, {"form": "in place of Mo, 2.4 Å from the plane", "such_places_per_nm2": 3.27, "r²SCAN": {"site_without_the_guest": {"neighbours": "13 Mo at a mean 2.89 Å", "Voronoi_volume_A3": 15.9}, "guest_off_that_site_A": 0.82, "guest_to_neighbours_A": {"Mo": [2.54, 2.6, 3.14, 3.15, 3.15, 3.16]}, "guest_Voronoi_volume_A3": 21.0, "largest_move_of_the_host_A": 1.26, "guest_Bader_charge_e": -0.21, "segregation_energy_eV": -2.35}}, {"form": "interstitial, 0.5 Å from the plane", "such_places_per_nm2": 6.54, "r²SCAN": {"nearest_site_of_the_clean_cell_A": 1.5, "guest_to_neighbours_A": {"Mo": [2.44, 2.49, 2.52, 2.55, 2.81, 2.86, 2.91]}, "guest_Voronoi_volume_A3": 16.6, "largest_move_of_the_host_A": 1.15, "guest_Bader_charge_e": -0.34, "segregation_energy_eV": -2.35}}, {"form": "interstitial, 1.0 Å from the plane", "such_places_per_nm2": 6.54, "r²SCAN": {"nearest_site_of_the_clean_cell_A": 1.54, "guest_to_neighbours_A": {"Mo": [2.43, 2.49, 2.5, 2.58, 2.75, 2.9, 2.95]}, "guest_Voronoi_volume_A3": 16.6, "largest_move_of_the_host_A": 1.24, "guest_Bader_charge_e": -0.33, "segregation_energy_eV": -2.15}}, {"form": "in place of Mo, on the plane (the tightest site)", "such_places_per_nm2": 3.27, "r²SCAN": {"site_without_the_guest": {"neighbours": "11 Mo at a mean 2.75 Å", "Voronoi_volume_A3": 14.7}, "guest_off_that_site_A": 0.95, "guest_to_neighbours_A": {"Mo": [2.44, 2.48, 2.56, 2.57, 2.92, 2.94]}, "guest_Voronoi_volume_A3": 17.6, "largest_move_of_the_host_A": 0.45, "guest_Bader_charge_e": -0.3, "segregation_energy_eV": -1.73}}], "lowest_form": {"segregation_energy_eV": {"r²SCAN": -2.91, "PBEsol": -2.44, "RPBE": -2.65}, "agreement": "The methods agree on the sign. In r²SCAN, PBEsol and RPBE the boundary binds the guest. They span 0.47 eV, or 16% of the largest."}, "cohesion": {"method": "The cell is parted at the weakest cut that was found for the clean boundary (others may be as weak) by 13 Å of vacuum, with a dipole correction, and relaxed. The change in the work of separation is the guest's energy on the faces less that in its lowest form at the boundary (Rice and Wang's measure), so a positive one strengthens it and a negative one embrittles it. This is ideal brittle parting, with no plasticity, and it matters only as far as the guest gathers there. r²SCAN relaxed 6 of the potential's forms on the faces. Some places that would also draw an added Mo atom out of the perfect crystal aren't counted for an added guest.", "lab_check": "This sort passed its lab check, of the sign of a guest's effect on cohesion in metals. Most of those measurements are loose, and the size of the change is unchecked.", "with_the_guest_in_its_lowest_form_on_or_just_under_either_face": {"form": "added, 2.5 Å beyond the outermost plane of a face", "r²SCAN": {"guest_to_neighbours_A": {"Mo": [3.11]}, "largest_move_of_the_host_A": 0.02, "guest_Bader_charge_e": -0.04, "change_in_work_function_eV": -0.28, "segregation_energy_eV": -8.6}, "change_in_work_of_separation_eV_per_guest": {"r²SCAN": -5.69, "PBEsol": -5.45, "RPBE": -5.72}, "at_this_coverage": {"r²SCAN": {"J_m2": -1.49, "percent_of_the_clean_work": -32.0}}, "agreement": "The methods agree on the sign. In r²SCAN, PBEsol and RPBE it lowers the work of separation of the boundary. They span 0.27 eV, or 5% of the largest."}, "with_the_guest_left_where_that_cut_finds_it": {"form": "2.5 Å beyond the outermost plane of a face, with one Mo site left empty on the other face", "r²SCAN": {"site_without_the_guest": {"neighbours": "8 Mo at a mean 2.81 Å"}, "guest_to_neighbours_A": {"Mo": [3.12]}, "largest_move_of_the_host_A": 0.37, "guest_Bader_charge_e": -0.04, "change_in_work_function_eV": -0.28, "segregation_energy_eV": -7.23}, "change_in_work_of_separation_eV_per_guest": {"r²SCAN": -4.32, "PBEsol": -4.0, "RPBE": -4.42}, "at_this_coverage": {"r²SCAN": {"J_m2": -1.13, "percent_of_the_clean_work": -24.3}}, "agreement": "The methods agree on the sign. In r²SCAN, PBEsol and RPBE it lowers the work of this parting, which isn't the easiest. They span 0.42 eV, or 10% of the largest."}}, "structure": {"about": "The lowest form at the boundary, relaxed in r²SCAN, in Å, from the guest outwards. The boundary is normal to z.", "cell": [[4.456, 6.867, 0.0], [-4.456, 6.867, 0.0], [0.0, 0.0, 28.196]], "atoms": "Ar 0.00 0.00 0.00; Mo 0.00 -2.52 0.02; Mo 0.00 2.37 -1.69; Mo 0.00 2.45 1.77; Mo 2.27 2.20 0.02; Mo -2.27 2.20 0.02; Mo 2.30 0.23 -2.18; Mo -2.30 0.23 -2.18; Mo 2.27 0.32 2.24; Mo -2.28 0.32 2.24; Mo 0.00 -1.84 2.85; Mo 0.00 -1.94 -2.81; Mo 2.24 -2.21 1.41; Mo -2.25 -2.21 1.41; Mo 2.23 -2.31 -1.41; Mo -2.24 -2.30 -1.41; Mo 0.00 0.57 -3.71; Mo 0.00 0.68 3.77; Mo 0.00 4.31 -0.01; Mo 4.45 0.01 0.53; Mo 0.00 -4.42 1.67; Mo 2.23 2.69 -3.21; Mo -2.24 2.69 -3.21; Mo 0.00 -4.54 -1.55; Mo 2.23 2.81 3.27; Mo -2.23 2.81 3.27; Mo 2.22 -1.58 -4.30; Mo -2.23 -1.58 -4.30; Mo 2.22 -1.49 4.34; Mo -2.23 -1.49 4.34; Mo 0.00 4.90 -2.80; Mo 0.00 3.09 -4.76; Mo 0.00 4.99 2.83; Mo 0.00 3.20 4.82; Mo 2.22 0.93 -5.27; Mo -2.23 0.93 -5.27; Mo 2.22 1.03 5.31; Mo -2.23 1.03 5.31; Mo 0.00 -1.24 -5.80; Mo 0.00 -1.13 5.84; Mo 0.00 -3.68 4.78; Mo 0.00 -3.78 -4.72; Mo 0.00 1.28 -6.78; Mo 0.00 1.39 6.82; Mo -0.01 -6.21 3.72; Mo 0.00 -6.31 -3.67; Mo 2.22 -3.30 6.34; Mo 2.22 -3.41 -6.28; Mo -2.23 -3.30 6.34; Mo -2.23 -3.41 -6.28; Mo 2.22 -0.88 -7.32; Mo -2.23 -0.88 -7.32; Mo 2.22 -0.76 7.38; Mo -2.23 -0.76 7.38; Mo 0.00 5.63 -5.79; Mo 0.00 5.73 5.82; Mo 0.00 -3.05 -7.81; Mo 0.00 -2.94 7.85; Mo 0.00 3.82 -7.82; Mo 0.00 -5.49 6.81; Mo 2.23 1.64 -8.31; Mo -2.23 1.64 -8.31; Mo 0.00 -5.59 -6.77; Mo 0.00 3.93 7.86; Mo 2.23 1.76 8.36; Mo -2.23 1.76 8.36; Mo 0.00 -0.51 -8.86; Mo 0.00 -0.41 8.89; Mo 2.22 -2.68 -9.34; Mo -2.23 -2.68 -9.34; Mo 2.22 -2.57 9.41; Mo -2.23 -2.57 9.41; Mo 0.00 2.00 -9.81; Mo 0.00 2.09 9.83; Mo 2.22 -0.16 -10.39; Mo -2.23 -0.16 -10.39; Mo 2.22 -0.05 10.46; Mo -2.23 -0.05 10.46; Mo 0.00 6.36 -8.86; Mo 0.00 -4.77 9.83; Mo 0.00 -4.87 -9.81; Mo 0.00 6.46 8.88; Mo 0.00 -2.31 -10.88; Mo 0.00 -2.18 10.92; Mo 2.22 2.34 -11.29; Mo -2.23 2.34 -11.29; Mo 0.00 4.56 -10.88; Mo 2.22 2.44 11.34; Mo -2.23 2.44 11.34; Mo 0.00 4.68 10.93; Mo 0.00 0.20 -11.98; Mo 0.00 0.29 11.99; Mo 2.22 -1.90 -12.41; Mo -2.23 -1.90 -12.41; Mo 2.22 -1.76 12.53; Mo -2.23 -1.76 12.53; Mo 0.00 2.81 12.70; Mo 0.00 2.71 -12.73; Mo 0.00 -4.06 12.70; Mo 0.00 -4.16 -12.73; Mo 0.00 -6.58 11.99; Mo 0.00 -6.66 -11.97; Mo 2.22 0.51 -13.57; Mo -2.23 0.51 -13.57; Mo 0.00 -1.62 14.10; Mo 2.22 3.07 14.08; Mo -2.23 3.07 14.08; Mo 0.00 5.25 14.10"}, "run_times": ["relaxations with the learned potential PET-MAD, which propose the guest's sites, 3 runs (108 to 128 atoms): 139 to 224 s each on 16 vCPUs (AMD EPYC).", "r²SCAN relaxation, 27 runs (108 to 129 atoms): 177 to 3,139 s each on 8 vCPUs (AMD EPYC, AMD EPYC 9755, Intel Xeon, Intel Xeon 6975P-C).", "r²SCAN single point, with a search for lower electronic states, in the DFT code, 9 runs (108 to 128 atoms): 340 to 947 s each on 16 vCPUs (AMD EPYC, AMD EPYC 9755, Intel Xeon, Intel Xeon 6975P-C).", "r²SCAN single point, with a search for lower electronic states, in the DFT code, 4 runs (108 to 128 atoms): 34 to 71 s each on one H100.", "PBEsol stresses of the perfect crystal, for its lattice, in the DFT code (1 atoms): 5 s on 16 vCPUs (AMD EPYC).", "PBEsol single point, with a search for lower electronic states, in the DFT code (128 atoms): 483 s on 16 vCPUs (Intel Xeon Platinum 8488C).", "PBEsol single point, with a search for lower electronic states, in the DFT code, 2 runs (108 to 128 atoms): 21 s each on one H200.", "RPBE stresses of the perfect crystal, for its lattice, in the DFT code (1 atoms): 4 s on 16 vCPUs (AMD EPYC).", "RPBE single point, with a search for lower electronic states, in the DFT code (128 atoms): 163 s on 16 vCPUs (AMD EPYC).", "RPBE single point, with a search for lower electronic states, in the DFT code, 3 runs (108 to 128 atoms): 17 to 29 s each on one H100.", "PBEsol single point, with a search for lower electronic states, in the DFT code, 2 runs (108 atoms): 432 to 569 s each on 8 vCPUs (AMD EPYC, AMD EPYC 9755).", "RPBE single point, with a search for lower electronic states, in the DFT code, 2 runs (108 atoms): 572 to 703 s each on 8 vCPUs (Intel Xeon, Intel Xeon 6975P-C).", "r²SCAN single point, with a search for lower electronic states, in the DFT code (108 atoms): 53 s on one H200.", "PBEsol single point, with a search for lower electronic states, in the DFT code, 2 runs (108 to 109 atoms): 23 to 30 s each on one H100.", "RPBE single point, with a search for lower electronic states, in the DFT code (108 atoms): 23 s on one H200."]}